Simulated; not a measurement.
{"title": "Diffusion of Rh through hexagonal NbN, as an interstitial", "series": ["Guests in hexagonal NbN, between the sites", "Rh in conducting nitrides, between the sites"], "method": "Plane-wave PAW DFT in our DFT code, in a neutral periodic cell of the ideal crystal, of fixed size, at 0 K, with no zero-point energy or spin–orbit coupling. The learned potential PET-OMat-S 1.0 proposed starting structures, and gives none of the values. r²SCAN relaxed them with quicker settings: a 2×2×2 k-mesh, a smearing of 0.2 eV, coarser grids, larger cores for a host's late metals, and plane waves that fade out around 390 eV. r²SCAN's energies are single points at those structures, on a 6×6×6 mesh (interpolated from a coarser one) with that cutoff at 510 eV and a search for lower electronic and magnetic states, and are extrapolated from a smearing of 0.1 eV to none. PBEsol, RPBE and optB86b-vdW gave single points on the coarse mesh, with spin only where r²SCAN has moments and with those structures stretched to each one's own lattice, and take r²SCAN's correction for the mesh.", "search": "The potential found 9 forms and tried 111 paths between them. r²SCAN then made 15 relaxations, screened the saddles that could matter by single points, and made 7 climbing-image elastic bands, from bent starts. No saddle's vibrations were calculated. The search lets the guest push out a host atom that stays near, but adds no other defect to the ideal crystal. This is diffusion through the perfect lattice, while in a real film grain boundaries are often much faster.", "definitions": "The migration barrier is the highest saddle of the lowest path found on which the guest can travel without end, over the defect's lowest form. The highest saddle over the guest's own element is the solution energy plus the barrier. The guest comes from face-centred cubic Rh. A relaxation volume is by how much the defect would swell the crystal at a fixed shape (which the bulk modulus also assumes), and directions are on the conventional cell's three axes.", "known_errors": "Interstitials' barriers in compounds haven't been checked against measurements. In tests, a final mesh 1.6 times as dense moved 9 barriers by 0.01 eV on average (0.4% of their size, and 0.03 eV at most), and 21 vacancies' formation energies by 0.03 eV on average (1.4% of their size, and 0.13 eV at most). Cells of twice the size moved 14 barriers by 0.09 eV on average (3.0% of their size, and 0.39 eV at most), and 12 vacancies' formation energies by 0.07 eV on average (2.3% of their size, and 0.29 eV at most). VASP in our DFT code's place moved 7 barriers by 0.01 eV on average (0.3% of their size, and 0.02 eV at most), and 4 vacancies' formation energies by 0.01 eV on average (0.3% of their size, and 0.02 eV at most). The search can miss a lower path or form. Of 53 routes that a test searched again, twice as hard and with other potentials, 4 ended with a saddle or a resting form over 0.1 eV lower, and 2 with one that much higher, by up to 23% of the barrier. ", "host": {"name": "hexagonal NbN", "structure": "WC type", "space_group": "P-6m2 (187)", "r²SCAN lattice constants, Å": [2.953, 2.953, 2.876], "r²SCAN bulk modulus, GPa": 332, "supercell": "128 sites, at least 11.5 Å from their images", "formation energy, eV per atom": {"r²SCAN": -1.33, "PBEsol": -1.33, "RPBE": -0.95, "optB86b-vdW": -1.34}, "r²SCAN mean Bader charges, e": {"Nb": 1.59, "N": -1.59}, "r²SCAN chemical potentials, in eV from the pure elements'": {"Nb-rich": {"Nb": 0.0, "N": -2.66}, "N-rich": {"Nb": -2.66, "N": 0.0}}}, "values": {"migration barrier, eV": {"r²SCAN": 2.22, "PBEsol": 2.14, "RPBE": 2.0, "optB86b-vdW": 2.09}, "solution energy, eV": {"r²SCAN": 10.0, "PBEsol": 10.08, "RPBE": 9.56, "optB86b-vdW": 9.94}, "highest saddle over the guest's own element, eV": {"r²SCAN": 12.22, "PBEsol": 12.23, "RPBE": 11.56, "optB86b-vdW": 12.03}, "directions": "That barrier is for travel within the (0 0 1) plane or any equivalent.", "migration barrier in all three dimensions, eV": {"r²SCAN": 2.95, "PBEsol": 2.88, "RPBE": 2.68, "optB86b-vdW": 2.85}, "agreement": "r²SCAN, PBEsol, RPBE and optB86b-vdW put the migration barrier from 2.00 to 2.22 eV, a spread of 10% of r²SCAN's value."}, "rates": {"about": "Each is log₁₀ of a rate in s⁻¹, as ν exp(−E/kT) with that functional's energy. ν is 5.5 THz, the frequency in a sine-shaped well of the limiting hop's r²SCAN height, length and mass. That leaves out the entropy and the number of equivalent hops, which can add two or more decades, and an error of 0.1 eV is 0.75 decades at 400 °C.", "one interstitial's passages over the highest saddle": {"100 °C": {"r²SCAN": -17.2, "PBEsol": -16.2, "RPBE": -14.3, "optB86b-vdW": -15.4}, "400 °C": {"r²SCAN": -3.8, "PBEsol": -3.3, "RPBE": -2.2, "optB86b-vdW": -2.9}, "800 °C": {"r²SCAN": 2.3, "PBEsol": 2.7, "RPBE": 3.3, "optB86b-vdW": 2.9}}}, "the lowest form, in r²SCAN": {"form": "The guest lies off the sites, 1.52 Å from the nearest.", "guest's nearest atoms' distances, Å": {"N": [1.93, 2.0, 2.1], "Nb": [2.31, 2.31, 2.45, 2.45]}, "guest's Bader charge, e": -0.53, "guest's Bader volume, Å³": 12.9, "guest's moment, μB": 0.0, "relaxation volume, Å³": 22.8, "atoms around the guest (x y z from it, Å)": "N 1.27 1.45 0.00; N -0.41 -1.96 0.00; N -1.89 0.90 0.00; Nb 1.35 -1.02 1.58; Nb 1.35 -1.02 -1.58; Nb -0.21 1.92 -1.50; Nb -0.21 1.92 1.50; Nb -1.82 -0.89 -1.47; Nb -1.82 -0.89 1.47; N 2.72 -1.73 0.00; N 1.26 0.89 -2.90; N 1.26 0.89 2.90; N -0.24 -1.72 -2.90; N -0.24 -1.72 2.90; N -1.73 0.88 -2.88; N -1.73 0.88 2.88"}, "the highest saddle, in r²SCAN": {"on a hop in which": "an atom of N moves 1.81 Å and the guest moves 1.71 Å", "guest's nearest atoms' distances, Å": {"N": [1.99, 2.17, 2.5], "Nb": [2.21, 2.33, 2.42, 2.47]}, "guest's Bader charge, e": -0.55, "guest's Bader volume, Å³": 14.1, "guest's moment, μB": 0.0, "relaxation volume, Å³": 23.6, "atoms around the guest (x y z from it, Å)": "N 1.27 -1.43 0.54; N -1.34 1.69 -0.20; Nb -1.61 -0.07 1.51; Nb -1.48 -0.03 -1.80; Nb 1.97 0.19 1.39; Nb 1.80 -0.01 -1.68; N 1.77 1.76 -0.18; Nb 0.14 2.54 1.25; Nb 0.01 -2.64 1.33; N 0.01 -0.92 2.86; Nb 0.17 2.52 -1.63; N -2.87 -0.89 -0.15; Nb 0.17 -2.56 -1.60; N 0.15 -0.89 -3.09; N 3.33 -0.80 -0.29; N -1.37 1.69 2.74"}, "path": {"about": "Energies here are r²SCAN's with the quicker settings, over form A, which is the lowest with the final ones. These hops can be repeated without end, and each round advances the guest by 2.95 Å along [0 1 0] on average.", "forms": {"A": {"energy, eV": 0.0, "form": "The guest lies off the sites, 1.52 Å from the nearest."}, "B": {"energy, eV": 1.01, "form": "The guest is on a site of N, 0.03 Å from its centre. An atom of N (2.0 Å from the guest) lies off the sites, 1.89 Å from an atom of Nb."}}, "hops": [{"from": "A", "to": "B", "in which": "an atom of N moves 1.81 Å and the guest moves 1.71 Å", "top, eV": 2.2}, {"from": "B", "to": "A", "in which": "an atom of N moves 1.81 Å and the guest moves 1.71 Å", "top, eV": 2.2}, {"from": "A", "to": "A", "in which": "an atom of N moves 0.96 Å", "top, eV": 0.14}]}, "run_times": ["r²SCAN relaxation of the perfect supercell, in our DFT code (128 atoms): 78 s on 16 vCPUs (AMD EPYC).", "r²SCAN single points at the full cutoff, on the fine mesh with a search for lower electronic states, and on the coarse mesh, in our DFT code (128 atoms): 542 s on 16 vCPUs (AMD EPYC).", "single points in PBEsol, RPBE, optB86b-vdW, in our DFT code (128 atoms): 111 s on 8 vCPUs (AMD EPYC).", "relaxations of a reference crystal or molecule in each functional, in our DFT code, 8 runs (1 to 2 atoms): 7 to 19 s each on 8 vCPUs (AMD EPYC).", "a search for forms and paths with the learned potential PET-OMat-S 1.0, which only proposes structures (129 atoms): 2,270 s on 8 vCPUs (AMD EPYC).", "a stretch of the search for the lowest path, which is many r²SCAN relaxations and elastic bands, in our DFT code (129 atoms): 201 s on one H100.", "r²SCAN single points at the full cutoff, on the fine mesh with a search for lower electronic states, and on the coarse mesh, in our DFT code, 3 runs (129 atoms): 31 to 46 s each on one H100.", "single points in PBEsol, RPBE, optB86b-vdW, in our DFT code (129 atoms): 20 s on one H100."]}